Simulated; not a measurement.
{"property": "energy of slip along a plane", "host": "ZnSe", "host_structure": "zinc-blende", "slip": "slip by 1/2[1 -1 0] on (1 1 1), in the shuffle set", "series": ["The slip by 1/2[1 -1 0] on (1 1 1), in the shuffle set in zinc-blende crystals", "Slip in zinc-blende ZnSe"], "definition": "It's the generalised stacking-fault energy: the excess over the perfect crystal, for each unit of area, as the crystal above a plane slips on that below. Its highest value is the unstable fault energy, and isn't a dislocation's Peierls barrier. On the straight path the atoms and the cell relax only along the normal. Its second half mirrors its first. On the free path they also relax sideways, at right angles to the vector. No atom relaxes along the vector, and the plane keeps its smallest cell, so a lower route may exist.", "method": "r²SCAN, with plane waves and PAW, in a leaning periodic cell of 14 atoms with no vacuum, and one slip plane in its 23 Å. The learned potential PET-MAD mapped 165 shifts, up to 1.4 Å to either side of the straight path. Its lowest route gave the free path's starts. The plane waves faded out smoothly about a cutoff of 450 eV, with Gaussian smearing of 0.05 eV, and energies are taken to zero width. It was relaxed on 7×7×1 k-points, and its energy is on 12×12×1. The DFT code's search for lower electronic states ran on each final structure, and included magnetic ones. HSE06, PBEsol and LDA repeated the highest points as single points on r²SCAN's structures, at 300, 300 and 300 eV. The structures were scaled by 0.994 for PBEsol and 0.983 for LDA, which brings the pure host to that functional's own volume. HSE06 took the coarser mesh, and its energies add r²SCAN's change from that to the finer one. There is no spin–orbit coupling, and no vibration or temperature. Neighbours are listed out to 2.99 Å, or to 1.22 times the nearest one's distance if that is more.", "known_errors": "The energy of slip hasn't been checked against measurements. Cells half as long again moved six curves' tops by 0.3% on average. A search on a wider grid, with about four times the points, found no lower unbroken path for any of 20 curves drawn at random.", "geometry_r2SCAN": {"vector_in_the_printed_cells_ang": [2.003, -3.47, 0.0], "its_length_ang": 4.007, "gap_between_the_atomic_planes_ang": 2.454}, "straight_path": {"highest_energy_mJ_per_m2": {"r2SCAN": 866, "HSE06": 840, "PBEsol": 807, "LDA": 860}, "agreement": "The methods agree on the sign. They span 59, or 7% of their mean size.", "its_share_of_the_vector": 0.5, "steepest_slope_r2SCAN_GPa": 7.25, "curve_r2SCAN": {"share_of_the_vector": [0.071, 0.143, 0.214, 0.286, 0.357, 0.429, 0.5], "energy_mJ_per_m2": [26.7, 108, 242, 425, 630, 800, 866], "restoring_stress_GPa": [1.87, 3.77, 5.63, 7.02, 6.96, 4.44, 0.0], "expansion_along_the_normal_ang": [0.0, -0.01, -0.02, -0.02, 0.0, 0.03, 0.05], "gap_on_the_mesh_eV": [2.33, 2.29, 2.21, 2.1, 1.95, 1.77, 1.69], "shortest_distance_across_the_plane_ang": ["Zn–Se 2.46", "Zn–Se 2.48", "Zn–Se 2.53", "Zn–Se 2.61", "Zn–Se 2.74", "Zn–Se 2.91", "Zn–Se 3.11"]}, "at_the_highest_point_r2SCAN": {"on_the_coarser_mesh_mJ_per_m2": 870, "nearest_inequivalent_atoms": [{"element": "Zn", "height_ang": -4.52, "neighbours_ang": "3 Se at 2.451, 1 Se at 2.468", "bader_charge_e": 0.83}, {"element": "Se", "height_ang": -2.05, "neighbours_ang": "4 Zn at 2.470", "bader_charge_e": -0.8}, {"element": "Zn", "height_ang": -1.19, "neighbours_ang": "3 Se at 2.470", "bader_charge_e": 0.88}, {"element": "Se", "height_ang": 1.19, "neighbours_ang": "3 Zn at 2.479", "bader_charge_e": -0.9}, {"element": "Zn", "height_ang": 2.08, "neighbours_ang": "1 Se at 2.456, 3 Se at 2.479", "bader_charge_e": 0.83}, {"element": "Se", "height_ang": 4.54, "neighbours_ang": "3 Zn at 2.449, 1 Zn at 2.456", "bader_charge_e": -0.83}], "cell_ang": [[4.007, 0.0, 0.0], [2.003, 3.47, 0.0], [-1.002, -0.578, 22.952]], "atoms_ang": ["Se 0.000 0.000 1.203", "Zn 2.003 1.157 2.010", "Se 2.003 1.157 4.475", "Zn 4.007 2.313 5.286", "Se 4.007 2.313 7.754", "Zn 0.000 0.000 8.618", "Se 3.005 1.735 10.993", "Zn 5.009 2.892 11.885", "Se 5.009 2.892 14.341", "Zn 1.002 0.578 15.144", "Se 1.002 0.578 17.610", "Zn 3.005 1.735 18.418", "Se 3.005 1.735 20.883", "Zn 5.009 2.892 21.690"]}}, "free_path": {"highest_energy_mJ_per_m2": {"r2SCAN": 758, "HSE06": 745, "PBEsol": 707, "LDA": 751}, "agreement": "The methods agree on the sign. They span 51, or 7% of their mean size.", "its_share_of_the_vector": 0.5, "curve_r2SCAN": {"share_of_the_vector": [0.071, 0.143, 0.214, 0.286, 0.357, 0.429, 0.5, 0.571, 0.643, 0.714, 0.786, 0.857, 0.929], "energy_mJ_per_m2": [26.6, 106, 234, 400, 575, 709, 758, 709, 575, 400, 234, 106, 26.6], "restoring_stress_GPa": [1.86, 3.66, 5.24, 6.2, 5.72, 3.38, 0.0, -3.38, -5.72, -6.2, -5.24, -3.66, -1.86], "expansion_along_the_normal_ang": [0.0, -0.01, -0.02, -0.04, -0.06, -0.08, -0.08, -0.08, -0.06, -0.04, -0.02, -0.01, 0.0], "move_to_the_side_ang": [-0.02, -0.07, -0.17, -0.26, -0.43, -0.59, -0.67, -0.59, -0.43, -0.26, -0.17, -0.07, -0.02], "gap_on_the_mesh_eV": [2.33, 2.29, 2.22, 2.13, 2.03, 1.95, 1.92, 1.95, 2.03, 2.13, 2.22, 2.29, 2.33], "shortest_distance_across_the_plane_ang": ["Zn–Se 2.46", "Zn–Se 2.48", "Zn–Se 2.53", "Zn–Se 2.60", "Zn–Se 2.71", "Zn–Se 2.88", "Zn–Se 3.07", "Zn–Se 2.88", "Zn–Se 2.71", "Zn–Se 2.60", "Zn–Se 2.53", "Zn–Se 2.48", "Zn–Se 2.46"]}, "at_the_highest_point_r2SCAN": {"on_the_coarser_mesh_mJ_per_m2": 762, "nearest_inequivalent_atoms": [{"element": "Zn", "height_ang": -4.43, "neighbours_ang": "2 Se at 2.450, 1 Se at 2.456, 1 Se at 2.463", "bader_charge_e": 0.83}, {"element": "Se", "height_ang": -1.97, "neighbours_ang": "1 Zn at 2.428, 1 Zn at 2.463, 2 Zn at 2.479", "bader_charge_e": -0.8}, {"element": "Zn", "height_ang": -1.13, "neighbours_ang": "1 Se at 2.428, 2 Se at 2.479", "bader_charge_e": 0.89}, {"element": "Se", "height_ang": 1.13, "neighbours_ang": "1 Zn at 2.453, 2 Zn at 2.504", "bader_charge_e": -0.92}, {"element": "Zn", "height_ang": 2.04, "neighbours_ang": "2 Se at 2.452, 2 Se at 2.504", "bader_charge_e": 0.83}, {"element": "Se", "height_ang": 4.49, "neighbours_ang": "4 Zn at 2.450", "bader_charge_e": -0.83}], "cell_ang": [[4.007, 0.0, 0.0], [2.003, 3.47, 0.0], [-1.583, -0.914, 22.817]], "atoms_ang": ["Se 0.066 0.038 1.279", "Zn 2.069 1.195 2.090", "Se 2.074 1.198 4.551", "Zn 4.081 2.356 5.365", "Se 4.009 2.314 7.826", "Zn -0.030 -0.017 8.669", "Se 2.472 1.427 10.919", "Zn 4.445 2.566 11.830", "Se 4.500 2.598 14.282", "Zn 0.494 0.285 15.088", "Se 0.489 0.283 17.551", "Zn 2.493 1.439 18.362", "Se 2.492 1.439 20.823", "Zn 4.495 2.595 21.634"]}}, "perfect_crystal_r2SCAN": {"space_group": "F-43m (216)", "unstrained_cell_to_which_the_indices_refer": {"a_ang": 5.667, "b_ang": 5.667, "c_ang": 5.667, "alpha": 90.0, "beta": 90.0, "gamma": 90.0}, "bulk_modulus_at_fixed_shape_and_sites_GPa": 65, "unstrained_gap_eV": 1.88, "atoms": [{"element": "Se", "neighbours_ang": "4 Zn at 2.454", "bader_charge_e": -0.84}, {"element": "Zn", "neighbours_ang": "4 Se at 2.454", "bader_charge_e": 0.84}]}, "run_times": ["r²SCAN relaxation of the perfect crystal, in the DFT code (2 atoms): 9 s on 8 vCPUs (AMD EPYC).", "a search of paths of slip on the learned potential PET-MAD (8 atoms): 24 s on 16 vCPUs (Intel Xeon).", "r²SCAN single points of the perfect crystal, in the DFT code (14 atoms): 71 s on 8 vCPUs (Intel Xeon).", "r²SCAN relaxations and single points along a slip, in the DFT code, 3 runs (14 atoms): 60 to 744 s each on 16 vCPUs (AMD EPYC).", "HSE06 single points on r²SCAN's structures, in the DFT code (14 atoms): 254 s on 16 vCPUs (Intel Xeon 6975P-C).", "PBEsol search for the perfect crystal's volume, in the DFT code (2 atoms): 4 s on 8 vCPUs (AMD EPYC).", "PBEsol single points on r²SCAN's structures, in the DFT code (14 atoms): 62 s on 16 vCPUs (AMD EPYC 9755).", "LDA search for the perfect crystal's volume, in the DFT code (2 atoms): 4 s on 8 vCPUs (AMD EPYC).", "LDA single points on r²SCAN's structures, in the DFT code (14 atoms): 48 s on 16 vCPUs (Intel Xeon 6975P-C)."]}